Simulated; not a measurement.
{"material": "Fm-3m MgS(100) on Cmc2₁ Cs₂Se₃(010)", "family": "junctions of semiconductors and insulators", "design": {"substrate": "Cs2Se3", "film": "MgS", "fit": 1}, "method": "One abrupt interface between two stoichiometric slabs in vacuum, at 0 K, with the film strained to the substrate. Indices are on the axes of each space group's standard setting. Each crystal was relaxed beforehand in r²SCAN+rVV10 in VASP. The learned potential PET-MAD ranked its faces and endings, and with D3 chose the arrangement, and but for magnetic metals and some other magnets set the film's thinning and inner displacements and each slab's far face, which DFT holds as they are. r²SCAN+rVV10 in our DFT code (PAW, 480 eV, dipole correction) relaxed up to 6 Å on each side of the interface, and the same atoms of each slab alone, for up to three pairs of endings. The values are those of the pair with the highest work of separation less the cost of its two cuts, which is the potential's less what the bare slabs gain in DFT. Band edges are those of the unstrained bulk crystals in HSE06, plus any spin–orbit shift from r²SCAN in VASP, lined up by the atoms' potentials in each slab's middle, and followed to the interface along any field there.", "check_against_measurements": {"summary": "The valence offsets were compared with published measurements on 103 pairs, whatever face was measured, and the conduction offsets on 40, many of them derived from measured gaps. They were 0.91 and 0.93 eV off (root mean square). Half of the valence offsets were within 0.38 eV, but 19 missed by over 1 eV, and the worst by 3.9 eV. Sorted afterwards, those with a face that is said to be made neutral by a partly filled plane, or with a warning of a field, did no better than predicting no change, and those with a gap of over 6 eV were about 1.2 eV off. The work and the dipole are unchecked. About a fifth of the library was added after this comparison: most of its magnets, ordered alloys and semimetals, every crystal of over 24 atoms, and those with Pr, Nd or a noble gas.", "properties": {"valence offset": {"bar": "missed, with a mean error in a change of 0.92 eV, against a bar of 0.35 and 1.76 for predicting no change", "least_change_taken_as_resolved": "0.95 eV"}, "conduction offset": {"bar": "missed, with a mean error in a change of 0.70 eV, against a bar of 0.35 and 1.42 for predicting no change", "least_change_taken_as_resolved": "0.95 eV"}}}, "known_limit": "Our DFT code often warns that a k-mesh, which is shifted off Γ, lacks the crystal's symmetry. For 107 bulk crystals with that warning, the HSE06 gaps were within 0.1 eV of VASP's. Its effect on the slabs is untested.", "warnings": ["Nothing tests how far the two crystals would react in time, or whether this interface could be grown. Other faces, endings or oxygen contents can give very different values."], "caution": "Some of these results are doubtful; see the notes after them.", "substrate": {"formula": "Cs2Se3", "space_group": "Cmc2_1", "lattice_lengths_A": [7.955, 11.486, 8.168], "face": "(010)", "cells_in_the_ending": 1, "outer_planes_before_relaxing": "Cs₂, Se₂ at 1.1 Å, Se at 1.6 Å, Se at 2.4 Å", "on_the_relaxed_bare_face": "each element's outermost atom lies at a depth of 0.0 Å for Cs and 0.9 Å for Se", "hse06_gap_eV": 1.64, "r2scan_rvv10_gap_without_spin_orbit_coupling_eV": 1.02, "spin_orbit_coupling_included": true, "bare_ionisation_energy_eV": 3.48, "bare_electron_affinity_eV": 1.85}, "film": {"formula": "MgS", "space_group": "Fm-3m", "lattice_lengths_A": [5.18, 5.18, 5.18], "face": "(100)", "cells_in_the_ending": 1, "outer_planes_before_relaxing": "MgS, MgS at 2.6 Å", "on_the_relaxed_bare_face": "each element's outermost atom lies at a depth of 0.0 Å for S and 0.2 Å for Mg", "note": "The lattice lengths are the unstrained crystal's, and the bare levels the strained film's.", "hse06_gap_eV": 3.83, "r2scan_rvv10_gap_without_spin_orbit_coupling_eV": 3.46, "spin_orbit_coupling_included": false, "bare_ionisation_energy_eV": 6.0, "bare_electron_affinity_eV": 2.17}, "fit": "5 cells of MgS(100) on 1 of Cs₂Se₃(010), with [031] along [100], in 65.0 Å² and 110 atoms; the film is strained by −0.3% and −2.9% in the plane and +1.2% along its normal", "values": {"valence_offset_eV": -0.59, "conduction_offset_eV": 1.61, "work_of_separation_J_per_m2": 0.35, "shortest_distance_across_A": 2.85, "interface_dipole_eV": 1.93, "alignment": "straddling (type I), with the lower conduction edge in Cs₂Se₃ and the higher valence edge in Cs₂Se₃"}, "standard_errors": {}, "definitions": {"valence_offset_eV": "The film's valence edge less the substrate's.", "conduction_offset_eV": "The film's conduction edge less the substrate's.", "work_of_separation_J_per_m2": "The energy to part the interface into two relaxed slabs, with the film still strained.", "shortest_distance_across_A": "The shortest distance between an atom of the substrate and one of the film.", "interface_dipole_eV": "How far joining raises the film's levels against the substrate's, from where a common vacuum level puts them."}, "search": ["the learned potential PET-MAD, with D3's dispersion, relaxed 32 placings, and has a work of separation of 0.37 J/m² for this one", "Cs₂Se₃ ends, before relaxing and in one cell of its face, in Cs₂, Se₂ at 1.1 Å, Se at 1.6 Å, Se at 2.4 Å", "MgS ends, before relaxing and in one cell of its face, in MgS, MgS at 2.6 Å"], "other_endings": [], "bonding": "shortest distance across 2.85 Å (Mg–Se, the film's atom first); contacts within 1.17 times their covalent radii and 0.7 Å of both atoms' shortest: Mg–Se 1.5 per nm² at 2.85 Å, Mg–Cs 3.1 per nm² at 3.34–3.37 Å, S–Cs 9.2 per nm² at 3.55–3.99 Å", "structure": {"cell_A": [[7.955, 0.0, 0.0], [0.0, 8.168, 0.0], [0.0, 0.0, 53.76]], "symbols": "Cs Cs Se Se Se Se Se Se Cs Cs Cs Cs Se Se Se Se Se Se Cs Cs Cs Cs Se Se Se Se Se Se Cs Cs Cs Cs Se Se Se Se Se Se Cs Cs Mg S Mg S Mg S Mg S Mg S Mg S Mg S Mg S Mg S Mg S Mg S Mg S Mg S Mg S Mg S Mg S Mg S Mg S Mg S Mg S Mg S Mg S Mg S Mg S Mg S Mg S Mg S Mg S Mg S Mg S Mg S Mg S Mg S Mg S Mg S", "substrate_atoms": 40, "positions_from_the_learned_potential_A": [[7.95, 8.02, 7.07], [3.97, 2.5, 7.15], [2.09, 5.37, 8.0], [5.86, 5.36, 8.0], [3.98, 6.75, 8.44], [7.95, 2.67, 9.34], [1.9, 1.3, 9.83], [6.05, 1.3, 9.83], [0.0, 6.38, 10.75], [3.97, 4.15, 10.95], [3.98, 0.03, 12.67], [0.0, 2.3, 12.92], [6.08, 5.37, 13.73], [1.88, 5.37, 13.73], [7.96, 6.75, 14.25], [3.98, 2.66, 15.12], [5.85, 1.29, 15.64], [2.1, 1.29, 15.64], [3.98, 6.39, 16.45], [0.0, 4.11, 16.7], [0.0, 0.03, 18.41], [3.98, 2.3, 18.66], [2.1, 5.37, 19.47], [5.85, 5.37, 19.47], [3.98, 6.75, 20.0], [7.96, 2.66, 20.86], [1.88, 1.29, 21.39], [6.08, 1.29, 21.39], [0.0, 6.39, 22.2], [3.98, 4.11, 22.44], [4.02, 0.23, 24.55], [0.06, 2.14, 24.47], [6.05, 5.32, 25.11], [1.9, 5.32, 25.08], [7.95, 6.63, 25.7], [4.49, 2.23, 27.85], [6.19, 0.61, 27.48], [2.34, 1.19, 27.83], [3.88, 6.05, 27.91], [7.89, 3.9, 27.92], [1.88, 1.16, 46.5], [2.68, 3.6, 46.69], [2.68, 3.61, 44.06], [5.06, 2.79, 43.98], [3.47, 6.06, 41.39], [2.68, 3.61, 41.39], [2.68, 3.61, 38.77], [0.29, 4.42, 38.77], [3.47, 6.06, 36.15], [2.68, 3.61, 36.15], [2.68, 3.56, 33.49], [3.46, 6.04, 33.63], [3.46, 6.06, 31.22], [2.65, 3.68, 30.83], [3.47, 6.06, 46.5], [4.27, 0.34, 46.69], [4.27, 0.34, 44.06], [6.66, 7.69, 43.98], [5.06, 2.79, 41.39], [4.27, 0.34, 41.39], [4.27, 0.34, 38.77], [1.88, 1.16, 38.77], [5.06, 2.79, 36.15], [4.27, 0.34, 36.15], [4.26, 0.36, 33.49], [5.07, 2.8, 33.5], [5.02, 2.73, 30.87], [4.27, 0.26, 30.93], [6.65, 7.69, 46.5], [7.45, 1.97, 46.69], [7.45, 1.97, 44.06], [1.88, 1.15, 43.98], [0.29, 4.42, 41.39], [7.45, 1.97, 41.39], [7.45, 1.97, 38.77], [5.06, 2.79, 38.77], [0.29, 4.42, 36.15], [7.45, 1.97, 36.15], [7.46, 1.95, 33.47], [0.3, 4.44, 33.62], [0.29, 4.45, 31.22], [7.47, 2.02, 30.87], [0.29, 4.42, 46.5], [1.09, 6.87, 46.69], [1.09, 6.87, 44.06], [3.47, 6.06, 43.98], [1.88, 1.16, 41.39], [1.09, 6.88, 41.39], [1.09, 6.88, 38.77], [6.66, 7.69, 38.77], [1.88, 1.16, 36.15], [1.09, 6.88, 36.15], [1.08, 6.92, 33.49], [1.88, 1.16, 33.49], [1.91, 1.15, 30.64], [1.08, 6.83, 30.78], [5.06, 2.79, 46.5], [5.86, 5.24, 46.69], [5.86, 5.24, 44.06], [0.29, 4.42, 43.98], [6.66, 7.69, 41.39], [5.86, 5.24, 41.39], [5.86, 5.24, 38.77], [3.47, 6.06, 38.77], [6.66, 7.69, 36.15], [5.86, 5.24, 36.15], [5.86, 5.24, 33.51], [6.65, 7.67, 33.51], [6.66, 7.74, 30.89], [5.86, 5.23, 30.79]], "relaxed_positions_A": [[7.95, 8.02, 7.07], [3.97, 2.5, 7.15], [2.09, 5.37, 8.0], [5.86, 5.36, 8.0], [3.98, 6.75, 8.44], [7.95, 2.67, 9.34], [1.9, 1.3, 9.83], [6.05, 1.3, 9.83], [0.0, 6.38, 10.75], [3.97, 4.15, 10.95], [3.98, 0.03, 12.67], [0.0, 2.3, 12.92], [6.08, 5.37, 13.73], [1.88, 5.37, 13.73], [7.96, 6.75, 14.25], [3.98, 2.66, 15.12], [5.85, 1.29, 15.64], [2.1, 1.29, 15.64], [3.98, 6.39, 16.45], [0.0, 4.11, 16.7], [0.0, 0.03, 18.41], [3.98, 2.3, 18.66], [2.1, 5.37, 19.47], [5.85, 5.37, 19.47], [3.98, 6.75, 20.0], [7.96, 2.66, 20.86], [1.88, 1.29, 21.39], [6.08, 1.29, 21.39], [0.0, 6.39, 22.2], [3.98, 4.11, 22.44], [4.03, 0.21, 24.53], [0.04, 2.13, 24.47], [6.06, 5.33, 25.09], [1.88, 5.36, 25.07], [7.93, 6.66, 25.68], [4.5, 2.2, 27.79], [6.21, 0.57, 27.51], [2.34, 1.19, 27.81], [3.87, 6.04, 27.91], [7.9, 3.93, 27.91], [1.88, 1.15, 46.52], [2.67, 3.6, 46.71], [2.67, 3.6, 44.07], [5.06, 2.78, 43.99], [3.47, 6.06, 41.4], [2.68, 3.6, 41.4], [2.68, 3.6, 38.78], [0.29, 4.42, 38.78], [3.47, 6.06, 36.16], [2.68, 3.6, 36.16], [2.68, 3.56, 33.5], [3.46, 6.04, 33.62], [3.46, 6.06, 31.22], [2.66, 3.67, 30.82], [3.47, 6.05, 46.52], [4.27, 0.33, 46.71], [4.27, 0.34, 44.07], [6.65, 7.69, 43.99], [5.06, 2.79, 41.4], [4.27, 0.34, 41.4], [4.27, 0.34, 38.78], [1.88, 1.15, 38.78], [5.06, 2.79, 36.16], [4.27, 0.34, 36.16], [4.26, 0.36, 33.5], [5.07, 2.8, 33.5], [5.02, 2.73, 30.88], [4.26, 0.27, 30.92], [6.65, 7.69, 46.52], [7.45, 1.97, 46.71], [7.45, 1.97, 44.07], [1.88, 1.15, 43.99], [0.29, 4.42, 41.4], [7.45, 1.97, 41.4], [7.45, 1.97, 38.78], [5.06, 2.79, 38.78], [0.29, 4.42, 36.16], [7.45, 1.97, 36.16], [7.46, 1.95, 33.48], [0.29, 4.44, 33.62], [0.29, 4.44, 31.22], [7.46, 2.02, 30.86], [0.29, 4.42, 46.52], [1.08, 6.87, 46.71], [1.08, 6.87, 44.07], [3.47, 6.05, 43.99], [1.88, 1.15, 41.4], [1.08, 6.87, 41.4], [1.08, 6.87, 38.78], [6.65, 7.69, 38.78], [1.88, 1.15, 36.16], [1.08, 6.87, 36.16], [1.08, 6.92, 33.5], [1.88, 1.15, 33.5], [1.91, 1.14, 30.63], [1.08, 6.83, 30.77], [5.06, 2.79, 46.52], [5.86, 5.23, 46.71], [5.86, 5.24, 44.07], [0.29, 4.42, 43.99], [6.65, 7.69, 41.4], [5.86, 5.24, 41.4], [5.86, 5.24, 38.78], [3.47, 6.06, 38.78], [6.65, 7.69, 36.16], [5.86, 5.24, 36.16], [5.86, 5.24, 33.52], [6.65, 7.67, 33.51], [6.67, 7.74, 30.89], [5.86, 5.23, 30.78]], "largest_force_eV_per_A": 0.026}, "notes_on_the_results": {"warnings": ["The joined cell has rearranged, moving an atom of Se in Cs₂Se₃ by 1.4 Å, and another search could end elsewhere."]}, "run_times": ["structure search with the learned potential PET-MAD and D3 (110 atoms): 147 s on 16 vCPUs (AMD EPYC).", "r²SCAN+rVV10 potentials and edges of a bulk crystal in our DFT code, 2 runs (2 to 10 atoms): 3 to 11 s each on 16 vCPUs (AMD EPYC, Intel Xeon).", "HSE06 band edges of a bulk crystal in our DFT code, 2 runs (2 to 10 atoms): 4 to 37 s each on 16 vCPUs (AMD EPYC, Intel Xeon).", "r²SCAN+rVV10 relaxation of a slab in our DFT code, 3 runs (40 to 110 atoms): 23 to 80 s each on 16 vCPUs (AMD EPYC).", "r²SCAN+rVV10 single point of a slab in our DFT code, 3 runs (40 to 110 atoms): 22 to 172 s each on 16 vCPUs (AMD EPYC)."]}